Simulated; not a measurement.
{"material": "R-3m KErTe₂(0001) on Pnnm OsP₂(010)", "family": "junctions of semiconductors and insulators", "design": {"substrate": "OsP2", "film": "KErTe2", "fit": 1}, "method": "One abrupt interface between two stoichiometric slabs in vacuum, at 0 K, with the film strained to the substrate. Indices are on the axes of each space group's standard setting. Each crystal was relaxed beforehand in r²SCAN+rVV10 in VASP. The learned potential PET-MAD ranked its faces and endings, and with D3 chose the arrangement, and but for magnetic metals and some other magnets set the film's thinning and inner displacements and each slab's far face, which DFT holds as they are. r²SCAN+rVV10 in our DFT code (PAW, 480 eV, dipole correction) relaxed up to 6 Å on each side of the interface, and the same atoms of each slab alone, for up to three pairs of endings. The values are those of the pair with the highest work of separation less the cost of its two cuts, which is the potential's less what the bare slabs gain in DFT. Band edges are those of the unstrained bulk crystals in HSE06, plus any spin–orbit shift from r²SCAN in VASP, lined up by the atoms' potentials in each slab's middle, and followed to the interface along any field there.", "check_against_measurements": {"summary": "The valence offsets were compared with published measurements on 103 pairs, whatever face was measured, and the conduction offsets on 40, many of them derived from measured gaps. They were 0.91 and 0.93 eV off (root mean square). Half of the valence offsets were within 0.38 eV, but 19 missed by over 1 eV, and the worst by 3.9 eV. Sorted afterwards, those with a face that is said to be made neutral by a partly filled plane, or with a warning of a field, did no better than predicting no change, and those with a gap of over 6 eV were about 1.2 eV off. The work and the dipole are unchecked. About a fifth of the library was added after this comparison: most of its magnets, ordered alloys and semimetals, every crystal of over 24 atoms, and those with Pr, Nd or a noble gas.", "properties": {"valence offset": {"bar": "missed, with a mean error in a change of 0.92 eV, against a bar of 0.35 and 1.76 for predicting no change", "least_change_taken_as_resolved": "0.95 eV"}, "conduction offset": {"bar": "missed, with a mean error in a change of 0.70 eV, against a bar of 0.35 and 1.42 for predicting no change", "least_change_taken_as_resolved": "0.95 eV"}}}, "known_limit": "Where our DFT code holds a lanthanide's 4f shell in the core, it uses pslibrary's PAW files with an added f projector. That projector was set by agreement with VASP, so a repeat in VASP isn't wholly independent.", "warnings": ["The 4f electrons of Er are held in the core, as for a trivalent atom, by pslibrary's PAW files with an added f projector that was set by agreement with VASP.", "Nothing tests how far the two crystals would react in time, or whether this interface could be grown. Other faces, endings or oxygen contents can give very different values."], "caution": "Some of these results are doubtful; see the notes after them.", "substrate": {"formula": "OsP2", "space_group": "Pnnm", "lattice_lengths_A": [5.088, 5.895, 2.931], "face": "(010)", "cells_in_the_ending": 1, "outer_planes_before_relaxing": "P, Os at 0.7 Å, P at 1.5 Å, P at 2.9 Å", "on_the_relaxed_bare_face": "each element's outermost atom lies at a depth of 0.0 Å for P and 0.9 Å for Os", "hse06_gap_eV": 1.38, "r2scan_rvv10_gap_without_spin_orbit_coupling_eV": 0.92, "spin_orbit_coupling_included": true, "bare_ionisation_energy_eV": 6.28, "bare_electron_affinity_eV": 4.9}, "film": {"formula": "KErTe2", "space_group": "R-3m", "lattice_lengths_A": [4.428, 4.428, 24.321], "face": "(0001)", "cells_in_the_ending": 2, "outer_planes_before_relaxing": "K, Te₂ at 2.4 Å", "on_the_relaxed_bare_face": "each element's outermost atom lies at a depth of 0.0 Å for K, 2.0 Å for Te and 3.6 Å for Er", "note": "The lattice lengths are the unstrained crystal's, and the bare levels the strained film's.", "hse06_gap_eV": 1.65, "r2scan_rvv10_gap_without_spin_orbit_coupling_eV": 1.6, "spin_orbit_coupling_included": true, "bare_ionisation_energy_eV": 1.87, "bare_electron_affinity_eV": 0.23}, "fit": "6 cells of KErTe₂(0001) on 7 of OsP₂(010), with [1-100] along [10-2], in 104.4 Å² and 240 atoms; the film is strained by +1.3% and +1.1% in the plane and −1.0% along its normal", "values": {"valence_offset_eV": 1.58, "conduction_offset_eV": 1.85, "work_of_separation_J_per_m2": 0.36, "shortest_distance_across_A": 3.22, "interface_dipole_eV": -2.82, "alignment": "a broken gap (type III), with the lower conduction edge in OsP₂ and the higher valence edge in KErTe₂"}, "standard_errors": {"valence_offset_eV": 0.2, "conduction_offset_eV": 0.2, "interface_dipole_eV": 0.2}, "definitions": {"valence_offset_eV": "The film's valence edge less the substrate's.", "conduction_offset_eV": "The film's conduction edge less the substrate's.", "work_of_separation_J_per_m2": "The energy to part the interface into two relaxed slabs, with the film still strained.", "shortest_distance_across_A": "The shortest distance between an atom of the substrate and one of the film.", "interface_dipole_eV": "How far joining raises the film's levels against the substrate's, from where a common vacuum level puts them.", "standard_errors": "Rough allowances for tied endings, a field in a slab, charge in r²SCAN's bands or a semimetal's gap on the k-mesh. They aren't statistical, and leave out the method's own error."}, "search": ["the learned potential PET-MAD, with D3's dispersion, relaxed 32 placings, and has a work of separation of 0.52 J/m² for this one", "OsP₂ ends, before relaxing and in one cell of its face, in P, Os at 0.7 Å, P at 1.5 Å, P at 2.9 Å", "KErTe₂(0001) is made neutral by a partly filled outer plane, and ends, before relaxing and in 2 cells of its face, in K, Te₂ at 2.4 Å", "the potential has no spin, and was given Y in place of Er"], "other_endings": [], "bonding": "shortest distance across 3.22 Å (K–P, the film's atom first); contacts within 1.17 times their covalent radii and 0.7 Å of both atoms' shortest: K–P 5.7 per nm² at 3.22–3.52 Å, K–Os 1.9 per nm² at 3.66–3.99 Å", "structure": {"cell_A": [[-5.862, 5.088, 0.0], [-8.794, -10.176, 0.0], [0.0, 0.0, 64.0]], "symbols": "P Os P P Os P P Os P P Os P P Os P P Os P P Os P P Os P P Os P P Os P P Os P P Os P P Os P P Os P P Os P P Os P P Os P P Os P P Os P P Os P P Os P P Os P P Os P P Os P P Os P P Os P P Os P P Os P P Os P P Os P P Os P P Os P P Os P P Os P P Os P P Os P P Os P P Os P P Os P P Os P P Os P P Os P P Os P P Os P P Os P P Os P P Os P P Os P P Os P P Os P P Os P P Os P P Os P P Os P P Os P P Os P K Te Te Er Er Te Te K K Te Te Er Er Te Te K K Te Te Er Er Te Te K K Te Te Er Er Te Te K K Te Te Er Er Te Te K K Te Te Er Er Te Te K K Te Te Er Er Te Te K K Te Te Er Er Te Te K K Te Te Er Er Te Te K", "substrate_atoms": 168, "positions_from_the_learned_potential_A": [[-5.86, -5.9, 7.71], [-10.26, -2.48, 8.57], [-11.72, -4.21, 9.2], [-10.26, -1.72, 10.66], [-11.72, -5.08, 11.42], [-10.26, -3.39, 12.15], [-5.86, -5.92, 13.6], [-10.26, -2.54, 14.35], [-11.72, -4.26, 15.1], [-10.26, -1.72, 16.55], [-11.72, -5.09, 17.3], [-10.26, -3.37, 18.05], [-5.86, -5.92, 19.5], [-10.26, -2.54, 20.25], [-11.72, -4.26, 21.0], [-10.26, -1.72, 22.45], [-11.72, -5.09, 23.19], [-10.26, -3.37, 23.94], [-5.86, -5.94, 25.39], [-10.26, -2.54, 26.13], [-11.72, -4.26, 26.87], [-10.26, -1.67, 28.35], [-11.72, -5.01, 28.96], [-10.27, -3.35, 29.85], [-8.79, -0.82, 7.71], [-7.33, -2.48, 8.57], [-8.79, -4.21, 9.2], [-7.33, -1.72, 10.66], [-8.79, -5.08, 11.42], [-7.33, -3.39, 12.15], [-8.79, -0.83, 13.6], [-7.33, -2.54, 14.35], [-8.79, -4.26, 15.1], [-7.33, -1.72, 16.55], [-8.79, -5.09, 17.3], [-7.33, -3.37, 18.05], [-8.79, -0.83, 19.5], [-7.33, -2.54, 20.25], [-8.79, -4.26, 21.0], [-7.33, -1.72, 22.45], [-8.79, -5.09, 23.19], [-7.33, -3.37, 23.94], [-8.79, -0.85, 25.39], [-7.33, -2.54, 26.13], [-8.8, -4.26, 26.87], [-7.33, -1.68, 28.37], [-8.81, -5.01, 28.96], [-7.34, -3.38, 29.86], [-2.93, -0.82, 7.71], [-7.33, 2.61, 8.57], [-8.79, 0.87, 9.2], [-7.33, 3.37, 10.66], [-8.79, 0.0, 11.42], [-7.33, 1.69, 12.15], [-2.93, -0.83, 13.6], [-7.33, 2.54, 14.35], [-8.79, 0.83, 15.1], [-7.33, 3.37, 16.55], [-8.79, 0.0, 17.3], [-7.33, 1.72, 18.05], [-2.93, -0.83, 19.5], [-7.33, 2.54, 20.25], [-8.79, 0.83, 21.0], [-7.33, 3.37, 22.45], [-8.79, 0.0, 23.19], [-7.33, 1.72, 23.94], [-2.93, -0.85, 25.39], [-7.33, 2.55, 26.13], [-8.79, 0.82, 26.87], [-1.46, -1.67, 28.35], [-8.78, 0.07, 28.95], [-7.32, 1.74, 29.87], [-5.86, -0.82, 7.71], [-4.4, -2.48, 8.57], [-5.86, -4.21, 9.2], [-4.4, -1.72, 10.66], [-5.86, -5.08, 11.42], [-4.39, -3.39, 12.15], [-5.86, -0.83, 13.6], [-4.4, -2.54, 14.35], [-5.86, -4.26, 15.1], [-4.4, -1.72, 16.55], [-5.86, -5.09, 17.3], [-4.4, -3.37, 18.05], [-5.86, -0.83, 19.5], [-4.4, -2.54, 20.25], [-5.86, -4.26, 21.0], [-4.4, -1.72, 22.45], [-5.86, -5.09, 23.19], [-4.4, -3.37, 23.94], [-5.86, -0.85, 25.39], [-4.4, -2.54, 26.13], [-5.86, -4.26, 26.86], [-4.41, -1.67, 28.36], [-5.87, -5.01, 28.94], [-4.39, -3.37, 29.86], [-5.86, 4.27, 7.71], [-4.4, 2.61, 8.57], [-5.86, 0.87, 9.2], [-4.4, 3.37, 10.66], [-5.86, 0.0, 11.42], [-4.39, 1.69, 12.15], [-5.86, 4.26, 13.6], [-4.4, 2.54, 14.35], [-5.86, 0.83, 15.1], [-4.4, 3.37, 16.55], [-5.86, 0.0, 17.3], [-4.4, 1.72, 18.05], [-5.86, 4.26, 19.5], [-4.4, 2.54, 20.25], [-5.86, 0.83, 21.0], [-4.4, 3.37, 22.45], [-5.86, 0.0, 23.19], [-4.4, 1.72, 23.94], [-5.86, 4.24, 25.39], [-4.4, 2.54, 26.13], [-5.86, 0.82, 26.88], [-4.39, 3.4, 28.37], [-5.87, 0.08, 28.97], [-4.41, 1.72, 29.89], [-11.73, -5.9, 7.71], [-10.26, -7.56, 8.57], [-2.93, 0.87, 9.2], [-10.26, -6.81, 10.66], [-2.93, 0.0, 11.42], [-10.26, -8.48, 12.15], [-11.72, -5.92, 13.6], [-10.26, -7.63, 14.35], [-2.93, 0.83, 15.1], [-10.26, -6.8, 16.55], [-2.93, 0.0, 17.3], [-10.26, -8.46, 18.05], [-11.72, -5.92, 19.5], [-10.26, -7.63, 20.25], [-2.93, 0.83, 21.0], [-10.26, -6.8, 22.45], [-2.93, 0.0, 23.19], [-10.26, -8.46, 23.94], [-11.72, -5.94, 25.39], [-10.26, -7.63, 26.13], [-2.93, 0.82, 26.86], [-10.27, -6.77, 28.36], [-2.94, 0.08, 28.95], [-10.26, -8.47, 29.85], [-8.79, -5.9, 7.71], [-7.33, -7.56, 8.57], [-8.79, -9.3, 9.2], [-7.33, -6.81, 10.66], [-8.79, -10.17, 11.42], [-13.19, -3.39, 12.15], [-8.79, -5.92, 13.6], [-7.33, -7.63, 14.35], [-8.79, -9.35, 15.1], [-7.33, -6.8, 16.55], [0.0, 0.0, 17.3], [-7.33, -8.46, 18.05], [-8.79, -5.92, 19.5], [-7.33, -7.63, 20.25], [-8.79, -9.35, 21.0], [-7.33, -6.8, 22.45], [0.0, 0.0, 23.19], [-7.33, -8.46, 23.94], [-8.8, -5.94, 25.39], [-7.33, -7.63, 26.13], [-8.79, -9.35, 26.86], [-7.33, -6.75, 28.35], [-8.78, -10.1, 28.95], [-7.31, -8.44, 29.84], [-5.78, -4.98, 56.29], [-7.74, -3.27, 54.31], [-9.16, 0.92, 54.31], [-9.66, -1.61, 52.59], [-5.29, -2.43, 52.6], [-5.76, -4.99, 50.89], [-7.23, -0.75, 50.89], [-9.19, 0.94, 48.55], [-7.72, -3.3, 48.55], [-5.28, -2.45, 46.21], [-9.67, -1.6, 46.21], [-7.23, -0.75, 44.54], [-5.76, -4.99, 44.54], [-9.18, 0.94, 42.86], [-7.72, -3.3, 42.86], [-9.67, -1.6, 40.53], [-5.28, -2.45, 40.53], [-5.76, -4.99, 38.19], [-7.23, -0.75, 38.19], [-7.72, -3.28, 36.43], [-9.17, 0.93, 36.43], [-9.66, -1.61, 34.78], [-5.28, -2.44, 34.77], [-5.76, -5.03, 32.54], [-8.71, -8.38, 56.29], [-10.67, -6.66, 54.31], [-12.09, -2.47, 54.31], [-12.59, -5.01, 52.59], [-8.22, -5.83, 52.6], [-8.7, -8.38, 50.89], [-10.16, -4.14, 50.89], [-12.12, -2.45, 48.55], [-10.65, -6.69, 48.55], [-8.21, -5.84, 46.21], [-12.6, -4.99, 46.21], [-10.16, -4.14, 44.54], [-8.7, -8.38, 44.54], [-12.12, -2.45, 42.86], [-10.65, -6.69, 42.86], [-12.61, -4.99, 40.53], [-8.21, -5.84, 40.53], [-8.7, -8.38, 38.19], [-10.16, -4.14, 38.19], [-10.67, -6.68, 36.44], [-12.1, -2.46, 36.44], [-12.58, -5.01, 34.77], [-8.21, -5.81, 34.79], [-8.74, -8.34, 32.7], [-2.85, -1.59, 56.29], [-4.81, 0.12, 54.31], [-6.23, 4.31, 54.31], [-6.73, 1.78, 52.59], [-2.36, 0.96, 52.6], [-2.83, -1.6, 50.89], [-4.3, 2.64, 50.89], [-6.25, 4.34, 48.55], [-4.79, 0.1, 48.55], [-2.35, 0.94, 46.21], [-6.74, 1.79, 46.21], [-4.3, 2.64, 44.54], [-2.83, -1.6, 44.54], [-6.25, 4.34, 42.86], [-4.79, 0.1, 42.86], [-6.74, 1.79, 40.53], [-2.35, 0.94, 40.53], [-2.83, -1.6, 38.19], [-4.3, 2.64, 38.19], [-4.81, 0.1, 36.43], [-6.24, 4.32, 36.43], [-6.72, 1.78, 34.77], [-2.38, 0.93, 34.78], [-2.82, -1.66, 32.48]], "relaxed_positions_A": [[-5.86, -5.9, 7.71], [-10.26, -2.48, 8.57], [-11.72, -4.21, 9.2], [-10.26, -1.72, 10.66], [-11.72, -5.08, 11.42], [-10.26, -3.39, 12.15], [-5.86, -5.92, 13.6], [-10.26, -2.54, 14.35], [-11.72, -4.26, 15.1], [-10.26, -1.72, 16.55], [-11.72, -5.09, 17.3], [-10.26, -3.37, 18.05], [-5.86, -5.92, 19.5], [-10.26, -2.54, 20.25], [-11.72, -4.26, 21.0], [-10.26, -1.72, 22.45], [-11.72, -5.09, 23.19], [-10.26, -3.37, 23.94], [-5.86, -5.93, 25.39], [-10.26, -2.55, 26.14], [-11.72, -4.26, 26.89], [-10.25, -1.71, 28.37], [-11.72, -5.01, 28.97], [-10.26, -3.35, 29.92], [-8.79, -0.82, 7.71], [-7.33, -2.48, 8.57], [-8.79, -4.21, 9.2], [-7.33, -1.72, 10.66], [-8.79, -5.08, 11.42], [-7.33, -3.39, 12.15], [-8.79, -0.83, 13.6], [-7.33, -2.54, 14.35], [-8.79, -4.26, 15.1], [-7.33, -1.72, 16.55], [-8.79, -5.09, 17.3], [-7.33, -3.37, 18.05], [-8.79, -0.83, 19.5], [-7.33, -2.54, 20.25], [-8.79, -4.26, 21.0], [-7.33, -1.72, 22.45], [-8.79, -5.09, 23.19], [-7.33, -3.37, 23.94], [-8.79, -0.84, 25.39], [-7.33, -2.55, 26.14], [-8.79, -4.26, 26.89], [-7.32, -1.7, 28.37], [-8.79, -5.01, 28.97], [-7.32, -3.37, 29.91], [-2.93, -0.82, 7.71], [-7.33, 2.61, 8.57], [-8.79, 0.87, 9.2], [-7.33, 3.37, 10.66], [-8.79, 0.0, 11.42], [-7.33, 1.69, 12.15], [-2.93, -0.83, 13.6], [-7.33, 2.54, 14.35], [-8.79, 0.83, 15.1], [-7.33, 3.37, 16.55], [-8.79, 0.0, 17.3], [-7.33, 1.72, 18.05], [-2.93, -0.83, 19.5], [-7.33, 2.54, 20.25], [-8.79, 0.83, 21.0], [-7.33, 3.37, 22.45], [-8.79, 0.0, 23.19], [-7.33, 1.72, 23.94], [-2.93, -0.85, 25.39], [-7.33, 2.54, 26.14], [-8.79, 0.82, 26.89], [-1.46, -1.7, 28.36], [-8.79, 0.06, 28.97], [-7.33, 1.74, 29.89], [-5.86, -0.82, 7.71], [-4.4, -2.48, 8.57], [-5.86, -4.21, 9.2], [-4.4, -1.72, 10.66], [-5.86, -5.08, 11.42], [-4.39, -3.39, 12.15], [-5.86, -0.83, 13.6], [-4.4, -2.54, 14.35], [-5.86, -4.26, 15.1], [-4.4, -1.72, 16.55], [-5.86, -5.09, 17.3], [-4.4, -3.37, 18.05], [-5.86, -0.83, 19.5], [-4.4, -2.54, 20.25], [-5.86, -4.26, 21.0], [-4.4, -1.72, 22.45], [-5.86, -5.09, 23.19], [-4.4, -3.37, 23.94], [-5.86, -0.84, 25.39], [-4.4, -2.55, 26.14], [-5.86, -4.26, 26.88], [-4.4, -1.69, 28.36], [-5.86, -5.03, 28.96], [-4.39, -3.36, 29.88], [-5.86, 4.27, 7.71], [-4.4, 2.61, 8.57], [-5.86, 0.87, 9.2], [-4.4, 3.37, 10.66], [-5.86, 0.0, 11.42], [-4.39, 1.69, 12.15], [-5.86, 4.26, 13.6], [-4.4, 2.54, 14.35], [-5.86, 0.83, 15.1], [-4.4, 3.37, 16.55], [-5.86, 0.0, 17.3], [-4.4, 1.72, 18.05], [-5.86, 4.26, 19.5], [-4.4, 2.54, 20.25], [-5.86, 0.83, 21.0], [-4.4, 3.37, 22.45], [-5.86, 0.0, 23.19], [-4.4, 1.72, 23.94], [-5.86, 4.24, 25.39], [-4.4, 2.54, 26.14], [-5.86, 0.83, 26.89], [-4.39, 3.38, 28.37], [-5.86, 0.08, 28.98], [-4.39, 1.73, 29.93], [-11.73, -5.9, 7.71], [-10.26, -7.56, 8.57], [-2.93, 0.87, 9.2], [-10.26, -6.81, 10.66], [-2.93, 0.0, 11.42], [-10.26, -8.48, 12.15], [-11.72, -5.92, 13.6], [-10.26, -7.63, 14.35], [-2.93, 0.83, 15.1], [-10.26, -6.8, 16.55], [-2.93, 0.0, 17.3], [-10.26, -8.46, 18.05], [-11.72, -5.92, 19.5], [-10.26, -7.63, 20.25], [-2.93, 0.83, 21.0], [-10.26, -6.8, 22.45], [-2.93, 0.0, 23.19], [-10.26, -8.46, 23.94], [-11.73, -5.93, 25.39], [-10.26, -7.64, 26.14], [-2.93, 0.83, 26.88], [-10.25, -6.78, 28.36], [-2.93, 0.08, 28.96], [-10.26, -8.45, 29.88], [-8.79, -5.9, 7.71], [-7.33, -7.56, 8.57], [-8.79, -9.3, 9.2], [-7.33, -6.81, 10.66], [-8.79, -10.17, 11.42], [-13.19, -3.39, 12.15], [-8.79, -5.92, 13.6], [-7.33, -7.63, 14.35], [-8.79, -9.35, 15.1], [-7.33, -6.8, 16.55], [0.0, 0.0, 17.3], [-7.33, -8.46, 18.05], [-8.79, -5.92, 19.5], [-7.33, -7.63, 20.25], [-8.79, -9.35, 21.0], [-7.33, -6.8, 22.45], [0.0, 0.0, 23.19], [-7.33, -8.46, 23.94], [-8.79, -5.93, 25.39], [-7.33, -7.64, 26.13], [-8.79, -9.35, 26.89], [-7.33, -6.78, 28.34], [-8.79, -10.11, 28.97], [-7.31, -8.43, 29.86], [-5.8, -4.98, 56.22], [-7.76, -3.27, 54.24], [-9.17, 0.92, 54.25], [-9.68, -1.61, 52.52], [-5.31, -2.43, 52.53], [-5.78, -4.99, 50.83], [-7.25, -0.75, 50.83], [-9.2, 0.94, 48.49], [-7.74, -3.3, 48.49], [-5.29, -2.45, 46.15], [-9.69, -1.6, 46.15], [-7.24, -0.75, 44.47], [-5.78, -4.99, 44.47], [-9.2, 0.94, 42.8], [-7.73, -3.3, 42.8], [-9.69, -1.6, 40.46], [-5.29, -2.45, 40.46], [-5.78, -4.99, 38.12], [-7.25, -0.75, 38.12], [-7.74, -3.27, 36.44], [-9.19, 0.94, 36.42], [-9.66, -1.61, 34.76], [-5.3, -2.43, 34.79], [-5.79, -4.97, 32.62], [-8.73, -8.38, 56.22], [-10.69, -6.67, 54.24], [-12.11, -2.47, 54.25], [-12.61, -5.01, 52.52], [-8.24, -5.83, 52.53], [-8.71, -8.38, 50.83], [-10.18, -4.14, 50.83], [-12.13, -2.45, 48.49], [-10.67, -6.69, 48.49], [-8.22, -5.84, 46.15], [-12.62, -4.99, 46.15], [-10.18, -4.14, 44.47], [-8.71, -8.38, 44.47], [-12.13, -2.45, 42.8], [-10.67, -6.69, 42.8], [-12.62, -4.99, 40.46], [-8.22, -5.84, 40.46], [-8.71, -8.38, 38.12], [-10.18, -4.14, 38.12], [-10.68, -6.69, 36.44], [-12.11, -2.46, 36.42], [-12.59, -5.02, 34.77], [-8.23, -5.8, 34.81], [-8.74, -8.34, 32.75], [-2.87, -1.59, 56.22], [-4.82, 0.12, 54.24], [-6.24, 4.31, 54.25], [-6.74, 1.78, 52.52], [-2.38, 0.96, 52.53], [-2.85, -1.6, 50.83], [-4.31, 2.64, 50.83], [-6.27, 4.34, 48.49], [-4.8, 0.1, 48.49], [-2.36, 0.94, 46.15], [-6.76, 1.79, 46.15], [-4.31, 2.64, 44.47], [-2.85, -1.6, 44.47], [-6.27, 4.34, 42.8], [-4.8, 0.1, 42.8], [-6.76, 1.79, 40.46], [-2.36, 0.94, 40.46], [-2.85, -1.6, 38.12], [-4.31, 2.64, 38.12], [-4.82, 0.1, 36.44], [-6.26, 4.32, 36.42], [-6.74, 1.78, 34.77], [-2.39, 0.93, 34.8], [-2.85, -1.66, 32.55]], "largest_force_eV_per_A": 0.029}, "notes_on_the_results": {"warnings": ["KErTe₂'s bare levels, and so the dipole, are those of its partly filled plane, and may be far from a real surface's. So may the line-up, where the crystals hardly bond.", "In r²SCAN's narrower gaps the two crystals' bands overlap, so charge that passes between them may make the offsets too small."]}, "run_times": ["structure search with the learned potential PET-MAD and D3 (240 atoms): 335 s on 16 vCPUs (AMD EPYC).", "r²SCAN+rVV10 potentials and edges of a bulk crystal in our DFT code, 2 runs (4 to 6 atoms): 7 to 11 s each on 16 vCPUs (AMD EPYC).", "HSE06 band edges of a bulk crystal in our DFT code (6 atoms): 7 s on 16 vCPUs (AMD EPYC).", "HSE06 band edges of a bulk crystal in our DFT code (4 atoms): 27 s on 16 vCPUs (AMD EPYC).", "r²SCAN+rVV10 relaxation of a slab in our DFT code, 3 runs (72 to 240 atoms): 54 to 1,772 s each on 16 vCPUs (AMD EPYC).", "r²SCAN+rVV10 single point of a slab in our DFT code (240 atoms): 624 s on 60 vCPUs (Intel Xeon).", "r²SCAN+rVV10 single point of a slab in our DFT code, 2 runs (72 to 168 atoms): 61 to 320 s each on 16 vCPUs (Intel Xeon)."]}